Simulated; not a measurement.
{"material": "I4₁/amd MoB(001) on P4₂/mnm MgF₂(100)", "family": "metals on semiconductors and insulators", "design": {"substrate": "MgF2", "film": "MoB", "fit": 1}, "method": "One abrupt interface between two stoichiometric slabs in vacuum, at 0 K, with the film strained to the substrate. Indices are on the axes of each space group's standard setting. Each crystal was relaxed beforehand in r²SCAN+rVV10 in VASP. The learned potential PET-MAD ranked its faces and endings, and with D3 chose the arrangement, and but for magnetic metals and some other magnets set the film's thinning and inner displacements and each slab's far face, which DFT holds as they are. r²SCAN+rVV10 in our DFT code (PAW, 480 eV, dipole correction) relaxed up to 6 Å on each side of the interface, and the same atoms of each slab alone, for up to three pairs of endings. The values are those of the pair with the highest work of separation less the cost of its two cuts, which is the potential's less what the bare slabs gain in DFT. Band edges are those of the unstrained bulk crystals in HSE06, plus any spin–orbit shift from r²SCAN in VASP, lined up by the atoms' potentials in each slab's middle, and followed to the interface along any field there.", "check_against_measurements": {"summary": "The barriers were compared with published measurements on 249 pairs, whatever face was measured and with a pair's two barriers related by its measured gap, and were 0.45 eV off for electrons and 0.53 for holes (root mean square), with the largest misses on wide gaps. Their differences between two substrates under one metal beat predicting none, though for electrons only narrowly without the gaps of over 5 eV, but those between two metals on one substrate didn't: they were 0.44 eV off against 0.38, though 70% of those measured at 0.2 eV or more had the right sign. The works were compared with those of 62 pairs, mostly from liquid drops on ceramics or glass and then raised by 28% (the median by which the solid metals' calculated surface energies exceed their liquids' measured surface tensions), and were 0.76 J/m² too high on average, most of all on nitrides, SiC and diamond, and their differences were worse than predicting none (1.04 against 0.54 J/m²). The dipole is unchecked. Where two metals' barriers were calculated to differ by 0.65 eV or more, the measured difference was typically a third of that, so a ranking of metals is the calculation's, and may not hold in real contacts. The 25 electron barriers that were calculated at 0.6 eV or less, with 1.5 eV or more for holes, were 0.5 eV too low on average. About a fifth of the library was added after this comparison: most of its magnets, ordered alloys and semimetals, every crystal of over 24 atoms, and those with Pr, Nd or a noble gas. Eleven electron barriers with those metals, seven of them Cr's, were then 0.77 eV off, or 0.43 without Cr on BN, which was 2.2 eV too low. Three more were stopped unfinished.", "properties": {"electron barrier": {"bar": "missed, with an error in a change of substrate of 0.63 eV, against a bar of 0.40 and 1.31 for predicting no change", "least_change_taken_as_resolved": "0.65 eV"}, "hole barrier": {"bar": "missed, with an error in a change of substrate of 0.80 eV, against a bar of 0.40 and 1.71 for predicting no change", "least_change_taken_as_resolved": "0.8 eV"}}, "failed": {"a barrier's change between two metals on one substrate": "an error of 0.44 eV, against a bar of 0.40 and 0.38 for predicting no change", "work of separation": "an error in a change of 1.04 J/m², against a bar of 0.45 and 0.54 for predicting no change"}}, "known_limit": "Against measurements of liquid metals on crystals with a gap, this method's works of separation did worse than predicting no change. They are those of ideal, clean faces, and can be many times the measured ones, above all on diamond, SiC and nitrides.", "warnings": ["Nothing tests how far the two crystals would react in time, or whether this interface could be grown. Other faces, endings or oxygen contents can give very different values."], "substrate": {"formula": "MgF2", "space_group": "P4_2/mnm", "lattice_lengths_A": [4.586, 4.586, 3.027], "face": "(100)", "cells_in_the_ending": 1, "outer_planes_before_relaxing": "F, Mg at 0.9 Å, F at 1.8 Å, F at 2.3 Å", "on_the_relaxed_bare_face": "each element's outermost atom lies at a depth of 0.0 Å for F and 1.0 Å for Mg", "hse06_gap_eV": 9.63, "r2scan_rvv10_gap_without_spin_orbit_coupling_eV": 8.14, "spin_orbit_coupling_included": false, "bare_ionisation_energy_eV": 11.62, "bare_electron_affinity_eV": 1.99}, "film": {"formula": "MoB", "space_group": "I4_1/amd", "lattice_lengths_A": [3.115, 3.115, 16.951], "face": "(001)", "cells_in_the_ending": 1, "outer_planes_before_relaxing": "B, Mo at 0.7 Å, Mo at 2.5 Å", "on_the_relaxed_bare_face": "each element's outermost atom lies at a depth of 0.0 Å for B and 0.5 Å for Mo", "note": "The lattice lengths are the unstrained crystal's, and the bare levels the strained film's.", "bare_work_function_eV": 4.74}, "fit": "3 cells of MoB(001) on 2 of MgF₂(100), with [010] along [001], in 27.8 Å² and 84 atoms; the film is strained by −1.8% and −2.8% in the plane and +2.2% along its normal", "values": {"electron_barrier_eV": 2.93, "hole_barrier_eV": 6.71, "work_of_separation_J_per_m2": 0.77, "shortest_distance_across_A": 2.22, "interface_dipole_eV": -0.17}, "standard_errors": {}, "definitions": {"electron_barrier_eV": "The substrate's conduction edge less the Fermi level.", "hole_barrier_eV": "The Fermi level less the substrate's valence edge.", "work_of_separation_J_per_m2": "The energy to part the interface into two relaxed slabs, with the film still strained.", "shortest_distance_across_A": "The shortest distance between an atom of the substrate and one of the film.", "interface_dipole_eV": "How far joining raises the film's levels against the substrate's, from where a common vacuum level puts them."}, "search": ["the learned potential PET-MAD, with D3's dispersion, relaxed 32 placings, and has a work of separation of 0.85 J/m² for this one", "MgF₂ ends, before relaxing and in one cell of its face, in F, Mg at 0.9 Å, F at 1.8 Å, F at 2.3 Å", "MoB ends, before relaxing and in one cell of its face, in B, Mo at 0.7 Å, Mo at 2.5 Å"], "other_endings": [], "bonding": "shortest distance across 2.22 Å (Mo–F, the film's atom first); contacts within 1.17 times their covalent radii and 0.7 Å of both atoms' shortest: Mo–F 7.2 per nm² at 2.22–2.32 Å, B–Mg 3.6 per nm² at 2.57 Å", "structure": {"cell_A": [[3.027, 0.0, 0.0], [0.0, 9.173, 0.0], [0.0, 0.0, 44.8]], "symbols": "F Mg F F Mg F F Mg F F Mg F F Mg F F Mg F F Mg F F Mg F F Mg F F Mg F F Mg F F Mg F F Mg F F Mg F F Mg F F Mg F B Mo Mo B B Mo Mo B B Mo Mo B B Mo Mo B B Mo Mo B B Mo Mo B B Mo Mo B B Mo Mo B B Mo Mo B", "substrate_atoms": 48, "positions_from_the_learned_potential_A": [[3.03, 1.64, 6.85], [1.51, 2.24, 7.83], [3.03, 3.31, 8.68], [1.51, 0.95, 9.29], [3.03, 0.0, 10.17], [1.51, 3.66, 11.06], [0.0, 1.37, 11.58], [1.51, 2.29, 12.48], [0.0, 3.2, 13.38], [1.51, 0.9, 13.87], [0.0, 0.0, 14.77], [1.51, 3.68, 15.68], [0.0, 1.39, 16.16], [1.51, 2.29, 17.06], [0.0, 3.2, 17.97], [1.51, 0.9, 18.45], [0.0, 0.0, 19.36], [1.51, 3.65, 20.33], [0.0, 1.3, 20.89], [1.51, 2.23, 21.77], [0.0, 3.17, 22.66], [1.51, 0.87, 23.41], [3.03, 8.91, 24.13], [1.52, 4.07, 24.83], [3.03, 6.22, 6.85], [1.51, 6.82, 7.83], [3.03, 7.89, 8.68], [1.51, 5.54, 9.29], [3.03, 4.59, 10.17], [1.51, 8.25, 11.06], [0.0, 5.96, 11.58], [1.51, 6.88, 12.48], [0.0, 7.78, 13.38], [1.51, 5.49, 13.87], [0.0, 4.59, 14.77], [1.51, 8.27, 15.68], [0.0, 5.97, 16.16], [1.51, 6.88, 17.06], [0.0, 7.78, 17.97], [1.51, 5.49, 18.45], [0.0, 4.59, 19.36], [1.51, 8.28, 20.22], [0.0, 5.99, 20.73], [1.51, 6.93, 21.57], [0.0, 7.86, 22.46], [1.51, 5.58, 22.95], [0.0, 4.72, 23.86], [1.51, 7.71, 24.67], [0.0, 5.9, 37.95], [1.51, 4.37, 37.62], [3.03, 5.9, 35.68], [1.51, 4.37, 35.01], [3.02, 4.37, 33.95], [1.51, 2.84, 33.23], [0.0, 4.38, 31.42], [1.51, 2.84, 30.71], [1.51, 4.38, 29.65], [0.0, 2.85, 28.98], [1.51, 4.35, 27.01], [3.02, 2.8, 26.78], [0.0, 2.84, 37.95], [1.51, 1.31, 37.62], [3.03, 2.84, 35.68], [1.51, 1.31, 35.01], [3.02, 1.31, 33.95], [1.51, 8.96, 33.23], [0.0, 1.3, 31.42], [1.51, 8.95, 30.68], [1.51, 1.31, 29.65], [3.03, 8.94, 28.93], [1.51, 1.31, 27.09], [3.02, 9.0, 26.66], [0.0, 8.96, 37.95], [1.51, 7.43, 37.62], [3.03, 8.95, 35.68], [1.51, 7.42, 35.01], [3.02, 7.43, 33.95], [1.51, 5.9, 33.23], [0.0, 7.42, 31.41], [1.51, 5.9, 30.66], [1.51, 7.42, 29.64], [3.03, 5.9, 28.9], [1.51, 7.44, 26.94], [3.02, 5.9, 26.64]], "relaxed_positions_A": [[3.03, 1.64, 6.85], [1.51, 2.24, 7.83], [3.03, 3.31, 8.68], [1.51, 0.95, 9.29], [3.03, 0.0, 10.17], [1.51, 3.66, 11.06], [0.0, 1.37, 11.58], [1.51, 2.29, 12.48], [0.0, 3.2, 13.38], [1.51, 0.9, 13.87], [0.0, 0.0, 14.77], [1.51, 3.68, 15.68], [0.0, 1.39, 16.16], [1.51, 2.29, 17.06], [0.0, 3.2, 17.97], [1.51, 0.9, 18.45], [0.0, 0.0, 19.36], [1.51, 3.64, 20.3], [-0.0, 1.31, 20.87], [1.51, 2.22, 21.79], [-0.0, 3.19, 22.63], [1.51, 0.87, 23.36], [3.03, 8.91, 24.12], [1.51, 4.05, 24.82], [3.03, 6.22, 6.85], [1.51, 6.82, 7.83], [3.03, 7.89, 8.68], [1.51, 5.54, 9.29], [3.03, 4.59, 10.17], [1.51, 8.25, 11.06], [0.0, 5.96, 11.58], [1.51, 6.88, 12.48], [0.0, 7.78, 13.38], [1.51, 5.49, 13.87], [0.0, 4.59, 14.77], [1.51, 8.27, 15.68], [0.0, 5.97, 16.16], [1.51, 6.88, 17.06], [0.0, 7.78, 17.97], [1.51, 5.49, 18.45], [0.0, 4.59, 19.36], [1.51, 8.27, 20.2], [-0.0, 6.0, 20.71], [1.51, 6.94, 21.58], [-0.0, 7.87, 22.44], [1.51, 5.59, 22.95], [-0.0, 4.72, 23.87], [1.51, 7.72, 24.65], [0.0, 5.91, 37.94], [1.51, 4.38, 37.61], [3.03, 5.9, 35.68], [1.51, 4.37, 35.0], [3.03, 4.37, 33.95], [1.51, 2.84, 33.22], [-0.0, 4.38, 31.43], [1.51, 2.84, 30.71], [1.51, 4.39, 29.64], [-0.0, 2.87, 28.98], [1.51, 4.35, 27.02], [3.03, 2.81, 26.76], [0.0, 2.85, 37.94], [1.51, 1.32, 37.61], [3.03, 2.84, 35.68], [1.51, 1.31, 35.0], [3.03, 1.32, 33.95], [1.51, 8.96, 33.22], [-0.0, 1.31, 31.42], [1.51, 8.96, 30.68], [1.51, 1.31, 29.62], [3.03, 8.93, 28.94], [1.51, 1.32, 27.09], [3.03, 9.0, 26.69], [0.0, 8.96, 37.94], [1.51, 7.43, 37.61], [3.03, 8.96, 35.68], [1.51, 7.43, 35.0], [3.03, 7.43, 33.95], [1.51, 5.9, 33.22], [-0.0, 7.43, 31.42], [1.51, 5.91, 30.67], [1.51, 7.42, 29.63], [3.03, 5.91, 28.91], [1.51, 7.44, 26.95], [3.03, 5.9, 26.66]], "largest_force_eV_per_A": 0.069}, "run_times": ["structure search with the learned potential PET-MAD and D3 (84 atoms): 113 s on 16 vCPUs (Intel Xeon).", "r²SCAN+rVV10 potentials and edges of a bulk crystal in our DFT code (6 atoms): 3 s on 16 vCPUs (AMD EPYC).", "HSE06 band edges of a bulk crystal in our DFT code (6 atoms): 5 s on 16 vCPUs (Intel Xeon).", "r²SCAN+rVV10 relaxation of a slab in our DFT code, 3 runs (36 to 84 atoms): 38 to 156 s each on 16 vCPUs (AMD EPYC, Intel Xeon).", "r²SCAN+rVV10 single point of a slab in our DFT code, 3 runs (36 to 84 atoms): 45 to 150 s each on 16 vCPUs (AMD EPYC, Intel Xeon)."]}